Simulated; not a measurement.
{"formula": "RhPt3Bi4", "space_group": "P2/m", "property": "plasma frequency and Fermi velocity", "method": {"name": "r²SCAN", "program": "The DFT code and BoltzTraP2 26.3.1", "known_error": "In our tests on 28 metals, its plasma frequencies missed the measured ones by 13% in the median and were mostly too high, most of all in the magnets Fe and FeSn, at 1.7 and 2.6 times the measured."}, "notes": ["BoltzTraP2 interpolated the bands from 6340 irreducible k-points. The sums over the Fermi surface are at 300 K, without spin–orbit coupling. The plasma frequency is Drude's, unscreened. All electrons are taken to have one mean free path λ, which isn't calculated. Correlations that make electrons heavier are left out."], "values": {"plasma_frequency_eV": 6.09, "rms_fermi_velocity_1e5_m_per_s": 8.5, "resistivity_times_mean_free_path_1e-16_ohm_m2": 11.8, "lowest_plasma_frequency_eV": 5.56, "highest_plasma_frequency_eV": 6.54, "resistivity_times_mean_free_path_along_best_axis_1e-16_ohm_m2": 10.4, "resistivity_times_mean_free_path_along_worst_axis_1e-16_ohm_m2": 14.0}, "structure": {"cell": {"a": 5.578, "b": 4.309, "c": 7.497, "beta": 90.14}, "sites": [["Rh", "1a", 0, 0, 0], ["Pt", "1d", 0.5, 0, 0], ["Pt", "1f", 0, 0.5, 0.5], ["Pt", "1h", 0.5, 0.5, 0.5], ["Bi", "2m", 0.2475, 0, 0.3279], ["Bi", "2n", 0.2433, 0.5, 0.8377]], "relaxed_in": "r²SCAN", "starting_structure": "a guess, made by putting other elements into another crystal's structure, and relaxing or resizing it with learned potentials"}, "ground_state": {"method": "r²SCAN", "program": "dft", "energy_above_hull_meV_per_atom": 5, "magnetic_order": "none"}, "notes_on_the_results": {"notes": ["The plasma frequency is 6.54 eV along b, 6.13 along c and 5.56 along a, with a root mean square of 6.09. On their own k-mesh, these sums have 0.44 states per eV and atom at the Fermi level.", "The resistivity times λ is 10.4 × 10⁻¹⁶ Ω m² along b, 11.7 along c and 14.0 along a, with a harmonic mean of 11.8."]}, "run_times": {"this_property": ["r²SCAN single point with band energies, 14 runs (8 atoms, 240 k-points): from 10 s (bands at 124 k-points) to 31 s (bands at 1,145 k-points) on 16 vCPUs (AMD EPYC), summing to 4.8 min.", "BoltzTraP2, band interpolation and Boltzmann transport, 4 runs (8 atoms, 6 bands): from 7 s (124 irreducible k-points) to 31 s (2,289 irreducible k-points) on 4 vCPUs (AMD EPYC), summing to 58 s.", "BoltzTraP2, band interpolation and Boltzmann transport (8 atoms, 6 bands, 6,340 irreducible k-points): 2.0 min on 32 vCPUs (AMD EPYC).", "Together these used 2.4 vCPU-hours."]}}